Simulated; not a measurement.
{"series": "Ordered monolayers: R–COOH → RCOO* + ½ H₂; bare Co(0001); 4.76 molecules per nm²", "what_changes": "the tail", "about": "These values are gathered from the members' own records, and the series may have further members that aren't given here. A pair of members is compared in the methods that have both. The methods disagree on it if two put it in opposite orders, each by more than any stated margin, and it's otherwise too close to tell if one is within that margin. Signs are counted likewise. A percentage is null where the mean size is within the margin. Agreement between methods doesn't show that they're right.", "quantities": [{"quantity": "the energy of the equation, per molecule, in eV", "methods_and_checks": ["Plane-wave PAW DFT in VASP 6.6.1, at 0 K with no vibrations. rev-vdW-DF2 relaxed the structures, and r²SCAN+rVV10, optB88-vdW and BEEF-vdW are single points on those. These calculations missed our marks against measured monolayers, as their changes of work function are off by 69 to 87%, mostly too negative, and their energies are unchecked. A second, harder search of 55 random layers found a packing over 0.1 eV lower for 3 of them, by up to 0.3 eV (16%). It moved their changes of work function, which depend strongly on the packing, by about 0.14 eV (12%) on average, and by up to 1.6 eV."], "members": [{"member": "R = ethyl", "rev-vdW-DF2": -1.18, "r²SCAN+rVV10": -1.24, "optB88-vdW": -1.35, "BEEF-vdW": -0.85}, {"member": "R = butyl", "rev-vdW-DF2": -1.33, "r²SCAN+rVV10": -1.38, "optB88-vdW": -1.56, "BEEF-vdW": -1.0}, {"member": "R = phenyl", "rev-vdW-DF2": -1.45, "r²SCAN+rVV10": -1.56, "optB88-vdW": -1.69, "BEEF-vdW": -1.06}, {"member": "R = benzyl", "rev-vdW-DF2": -1.4, "r²SCAN+rVV10": -1.51, "optB88-vdW": -1.66, "BEEF-vdW": -0.85}, {"member": "R = octyl", "rev-vdW-DF2": -1.64, "r²SCAN+rVV10": -1.71, "optB88-vdW": -2.02, "BEEF-vdW": -1.23}, {"member": "R = 11-aminoundecyl", "rev-vdW-DF2": -2.02, "r²SCAN+rVV10": -2.1, "optB88-vdW": -2.53, "BEEF-vdW": -1.55}, {"member": "R = 11-hydroxyundecyl", "rev-vdW-DF2": -1.98, "r²SCAN+rVV10": -2.05, "optB88-vdW": -2.48, "BEEF-vdW": -1.53}, {"member": "R = undec-10-enyl", "rev-vdW-DF2": -1.87, "r²SCAN+rVV10": -1.93, "optB88-vdW": -2.33, "BEEF-vdW": -1.44}, {"member": "R = undecyl", "rev-vdW-DF2": -1.9, "r²SCAN+rVV10": -1.96, "optB88-vdW": -2.38, "BEEF-vdW": -1.48}, {"member": "R = 12,12,12-trifluorododecyl", "rev-vdW-DF2": -1.95, "r²SCAN+rVV10": -2.05, "optB88-vdW": -2.5, "BEEF-vdW": -1.47}, {"member": "R = biphenyl-4-yl", "rev-vdW-DF2": -1.72, "r²SCAN+rVV10": -1.82, "optB88-vdW": -2.1, "BEEF-vdW": -1.21}, {"member": "R = dodecyl", "rev-vdW-DF2": -1.98, "r²SCAN+rVV10": -2.04, "optB88-vdW": -2.5, "BEEF-vdW": -1.52}, {"member": "R = octadecyl", "rev-vdW-DF2": -2.48, "r²SCAN+rVV10": -2.55, "optB88-vdW": -3.22, "BEEF-vdW": -1.87}], "agreement": {"margin": 0.1, "all methods": {"on_each_member's_sign": {"agree": 13, "disagree": 0}, "on_each_pair's_order": {"agree": 59, "disagree": 1, "too_close_to_tell": 18}}, "r²SCAN+rVV10 against rev-vdW-DF2": {"on_each_member's_sign": {"agree": 13, "disagree": 0}, "on_each_pair's_order": {"agree": 64, "disagree": 0, "too_close_to_tell": 14}, "mean_difference": -0.0769, "mean_absolute_difference_as_percent_of_the_mean_size": 4.4, "mean_absolute_difference_in_changes_between_members_as_percent_of_their_mean_size": 5.8}, "optB88-vdW against rev-vdW-DF2": {"on_each_member's_sign": {"agree": 13, "disagree": 0}, "on_each_pair's_order": {"agree": 64, "disagree": 0, "too_close_to_tell": 14}, "mean_difference": -0.417, "mean_absolute_difference_as_percent_of_the_mean_size": 23.7, "mean_absolute_difference_in_changes_between_members_as_percent_of_their_mean_size": 45.3}, "BEEF-vdW against rev-vdW-DF2": {"on_each_member's_sign": {"agree": 13, "disagree": 0}, "on_each_pair's_order": {"agree": 59, "disagree": 0, "too_close_to_tell": 19}, "mean_difference": 0.449, "mean_absolute_difference_as_percent_of_the_mean_size": 25.5, "mean_absolute_difference_in_changes_between_members_as_percent_of_their_mean_size": 22.6}}}, {"quantity": "the change of work function, in eV", "methods_and_checks": ["Plane-wave PAW DFT in VASP 6.6.1, at 0 K with no vibrations. rev-vdW-DF2 relaxed the structures, and r²SCAN+rVV10, optB88-vdW and BEEF-vdW are single points on those. These calculations missed our marks against measured monolayers, as their changes of work function are off by 69 to 87%, mostly too negative, and their energies are unchecked. A second, harder search of 55 random layers found a packing over 0.1 eV lower for 3 of them, by up to 0.3 eV (16%). It moved their changes of work function, which depend strongly on the packing, by about 0.14 eV (12%) on average, and by up to 1.6 eV."], "members": [{"member": "R = ethyl", "rev-vdW-DF2": -1.6, "r²SCAN+rVV10": -1.63, "optB88-vdW": -1.57, "BEEF-vdW": -1.4}, {"member": "R = butyl", "rev-vdW-DF2": -1.63, "r²SCAN+rVV10": -1.66, "optB88-vdW": -1.58, "BEEF-vdW": -1.41}, {"member": "R = phenyl", "rev-vdW-DF2": -1.79, "r²SCAN+rVV10": -1.85, "optB88-vdW": -1.71, "BEEF-vdW": -1.62}, {"member": "R = benzyl", "rev-vdW-DF2": -1.36, "r²SCAN+rVV10": -1.4, "optB88-vdW": -1.29, "BEEF-vdW": -1.17}, {"member": "R = octyl", "rev-vdW-DF2": -1.68, "r²SCAN+rVV10": -1.7, "optB88-vdW": -1.61, "BEEF-vdW": -1.48}, {"member": "R = 11-aminoundecyl", "rev-vdW-DF2": -2.48, "r²SCAN+rVV10": -2.54, "optB88-vdW": -2.43, "BEEF-vdW": -2.25}, {"member": "R = 11-hydroxyundecyl", "rev-vdW-DF2": -2.22, "r²SCAN+rVV10": -2.25, "optB88-vdW": -2.15, "BEEF-vdW": -1.98}, {"member": "R = undec-10-enyl", "rev-vdW-DF2": -1.25, "r²SCAN+rVV10": -1.27, "optB88-vdW": -1.18, "BEEF-vdW": -1.03}, {"member": "R = undecyl", "rev-vdW-DF2": -1.52, "r²SCAN+rVV10": -1.54, "optB88-vdW": -1.46, "BEEF-vdW": -1.3}, {"member": "R = 12,12,12-trifluorododecyl", "rev-vdW-DF2": -0.03, "r²SCAN+rVV10": -0.05, "optB88-vdW": 0.04, "BEEF-vdW": 0.2}, {"member": "R = biphenyl-4-yl", "rev-vdW-DF2": -1.83, "r²SCAN+rVV10": -1.88, "optB88-vdW": -1.78, "BEEF-vdW": -1.66}, {"member": "R = dodecyl", "rev-vdW-DF2": -1.61, "r²SCAN+rVV10": -1.65, "optB88-vdW": -1.54, "BEEF-vdW": -1.4}, {"member": "R = octadecyl", "rev-vdW-DF2": -1.67, "r²SCAN+rVV10": -1.72, "optB88-vdW": -1.62, "BEEF-vdW": -1.48}], "agreement": {"margin": 0.3, "all methods": {"on_each_member's_sign": {"agree": 12, "disagree": 0, "too_close_to_tell": 1}, "on_each_pair's_order": {"agree": 43, "disagree": 0, "too_close_to_tell": 35}}, "r²SCAN+rVV10 against rev-vdW-DF2": {"on_each_member's_sign": {"agree": 12, "disagree": 0, "too_close_to_tell": 1}, "on_each_pair's_order": {"agree": 43, "disagree": 0, "too_close_to_tell": 35}, "mean_difference": -0.0362, "mean_absolute_difference_as_percent_of_the_mean_size": 2.3, "mean_absolute_difference_in_changes_between_members_as_percent_of_their_mean_size": 3.0}, "optB88-vdW against rev-vdW-DF2": {"on_each_member's_sign": {"agree": 12, "disagree": 0, "too_close_to_tell": 1}, "on_each_pair's_order": {"agree": 44, "disagree": 0, "too_close_to_tell": 34}, "mean_difference": 0.0608, "mean_absolute_difference_as_percent_of_the_mean_size": 3.8, "mean_absolute_difference_in_changes_between_members_as_percent_of_their_mean_size": 2.6}, "BEEF-vdW against rev-vdW-DF2": {"on_each_member's_sign": {"agree": 12, "disagree": 0, "too_close_to_tell": 1}, "on_each_pair's_order": {"agree": 44, "disagree": 0, "too_close_to_tell": 34}, "mean_difference": 0.207, "mean_absolute_difference_as_percent_of_the_mean_size": 13.0, "mean_absolute_difference_in_changes_between_members_as_percent_of_their_mean_size": 4.6}}}]}